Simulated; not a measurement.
{"series": "Reactions with HI in the gas: protolysis, by its H–I, at a precursor's C2H5", "what_changes": "the precursor, which may be a fragment of one or the product of its earlier exchanges, and may never have been made", "about": "These values are gathered from the members' own records, and the series may have further members that aren't given here. A pair of members is compared in the methods that have both. The methods disagree on it if two put it in opposite orders, each by more than any stated margin, and it's otherwise too close to tell if one is within that margin. Signs are counted likewise. A percentage is null where the mean size is within the margin. Agreement between methods doesn't show that they're right.", "quantities": [{"quantity": "the reaction's enthalpy at 298 K, in kJ/mol", "methods_and_checks": ["Single points in def2-TZVPD in PySCF, on ωB97X-D3(BJ) structures (or in a few cases ωB97X-V's) that the learned potential OrbMol-v2 proposed, with harmonic thermal terms. Each is one reaction of free molecules in the gas, which was listed by rule, and the pair may react faster in another way. Against measurements on small molecules, ωB97M-V missed three of our five marks. Its reaction enthalpies are off by 7 kJ/mol on average (8%) in 27 cases with no transition metal, which passed, and by 20 (24%) in 14 with one, which missed. Its 16 rates of abstraction are off threefold on average, which passed. Its 12 other rates are off twentyfold, and their changes between like cases by 106%, which missed. The worst are its only two of transition metals: Ti(NMe2)4 with NH3 is ten million times too slow, for no known reason, and Fe(CO)4 with H2, which changes spin, 20,000 times too fast. Its 20 activation energies are off by 7 kJ/mol (42%), which missed. In that order CCSD(T), which lacks that Ti case, is off by 6%, 16%, elevenfold, eightfold and 21%. Four more cases have no calculated rate. Nearly all the rates are of silanes and germanes, and none is of Mo, W, Ru, Rh or Ir, nor of an exchange between centres, a silylation, an addition to an oxo or a transfer of O."], "members": [{"member": "Al(C2H5)2I + HI → Al(C2H5)I2 + C2H6", "ωB97M-V": -149.6, "PW6B95-D3(BJ)": -157.1, "PBE0-D3(BJ)": -155.5, "r²SCAN-D4": -156.3}, {"member": "Al(C2H5)3 + HI → Al(C2H5)2I + C2H6", "note": "Its own record has doubts.", "ωB97M-V": -171.4, "PW6B95-D3(BJ)": -178.6, "PBE0-D3(BJ)": -176.4, "r²SCAN-D4": -175.8}, {"member": "Al(C2H5)I2 + HI → AlI3 + C2H6", "ωB97M-V": -133.1, "PW6B95-D3(BJ)": -141.7, "PBE0-D3(BJ)": -138.7, "r²SCAN-D4": -139.1}, {"member": "Ga(C2H5)2I + HI → Ga(C2H5)I2 + C2H6", "ωB97M-V": -138.1, "PW6B95-D3(BJ)": -147.1, "PBE0-D3(BJ)": -144.5, "r²SCAN-D4": -145.5}, {"member": "Ga(C2H5)3 + HI → Ga(C2H5)2I + C2H6", "ωB97M-V": -168.0, "PW6B95-D3(BJ)": -178.0, "PBE0-D3(BJ)": -173.9, "r²SCAN-D4": -173.5}, {"member": "Ga(C2H5)I2 + HI → GaI3 + C2H6", "ωB97M-V": -118.3, "PW6B95-D3(BJ)": -127.8, "PBE0-D3(BJ)": -123.5, "r²SCAN-D4": -123.2}, {"member": "Ru(C2H5)Cp(CO)2 + HI → RuCpI(CO)2 + C2H6 (Cp is cyclopentadienyl, C5H5)", "ωB97M-V": -145.7, "PW6B95-D3(BJ)": -149.9, "PBE0-D3(BJ)": -144.8, "r²SCAN-D4": -134.7}, {"member": "Zn(C2H5)2 + HI → Zn(C2H5)I + C2H6", "ωB97M-V": -187.5, "PW6B95-D3(BJ)": -194.4, "PBE0-D3(BJ)": -191.3, "r²SCAN-D4": -189.6}], "agreement": {"margin": 4.0, "all methods": {"on_each_member's_sign": {"agree": 8, "disagree": 0}, "on_each_pair's_order": {"agree": 24, "disagree": 2, "too_close_to_tell": 2}}, "PW6B95-D3(BJ) against ωB97M-V": {"on_each_member's_sign": {"agree": 8, "disagree": 0}, "on_each_pair's_order": {"agree": 25, "disagree": 0, "too_close_to_tell": 3}, "mean_difference": -7.86, "mean_absolute_difference_as_percent_of_the_mean_size": 5.2, "mean_absolute_difference_in_changes_between_members_as_percent_of_their_mean_size": 7.8}, "PBE0-D3(BJ) against ωB97M-V": {"on_each_member's_sign": {"agree": 8, "disagree": 0}, "on_each_pair's_order": {"agree": 25, "disagree": 0, "too_close_to_tell": 3}, "mean_difference": -4.61, "mean_absolute_difference_as_percent_of_the_mean_size": 3.2, "mean_absolute_difference_in_changes_between_members_as_percent_of_their_mean_size": 8.4}, "r²SCAN-D4 against ωB97M-V": {"on_each_member's_sign": {"agree": 8, "disagree": 0}, "on_each_pair's_order": {"agree": 24, "disagree": 2, "too_close_to_tell": 2}, "mean_difference": -3.25, "mean_absolute_difference_as_percent_of_the_mean_size": 4.0, "mean_absolute_difference_in_changes_between_members_as_percent_of_their_mean_size": 20.4}}}, {"quantity": "the enthalpy of the fastest path's highest saddle over the free reactants at 298 K, in kJ/mol", "methods_and_checks": ["Single points in def2-TZVPD in PySCF, on ωB97X-D3(BJ) structures (or in a few cases ωB97X-V's) that the learned potential OrbMol-v2 proposed, with harmonic thermal terms. Each is one reaction of free molecules in the gas, which was listed by rule, and the pair may react faster in another way. Against measurements on small molecules, ωB97M-V missed three of our five marks. Its reaction enthalpies are off by 7 kJ/mol on average (8%) in 27 cases with no transition metal, which passed, and by 20 (24%) in 14 with one, which missed. Its 16 rates of abstraction are off threefold on average, which passed. Its 12 other rates are off twentyfold, and their changes between like cases by 106%, which missed. The worst are its only two of transition metals: Ti(NMe2)4 with NH3 is ten million times too slow, for no known reason, and Fe(CO)4 with H2, which changes spin, 20,000 times too fast. Its 20 activation energies are off by 7 kJ/mol (42%), which missed. In that order CCSD(T), which lacks that Ti case, is off by 6%, 16%, elevenfold, eightfold and 21%. Four more cases have no calculated rate. Nearly all the rates are of silanes and germanes, and none is of Mo, W, Ru, Rh or Ir, nor of an exchange between centres, a silylation, an addition to an oxo or a transfer of O."], "members": [{"member": "Al(C2H5)2I + HI → Al(C2H5)I2 + C2H6", "ωB97M-V": 9.9, "PW6B95-D3(BJ)": -0.4, "PBE0-D3(BJ)": -11.3, "r²SCAN-D4": -12.3}, {"member": "Al(C2H5)3 + HI → Al(C2H5)2I + C2H6", "note": "Its own record has doubts.", "ωB97M-V": -3.9, "PW6B95-D3(BJ)": -12.7, "PBE0-D3(BJ)": -21.5, "r²SCAN-D4": -23.0}, {"member": "Al(C2H5)I2 + HI → AlI3 + C2H6", "ωB97M-V": 20.6, "PW6B95-D3(BJ)": 9.2, "PBE0-D3(BJ)": -1.5, "r²SCAN-D4": -1.1}, {"member": "Ga(C2H5)2I + HI → Ga(C2H5)I2 + C2H6", "ωB97M-V": 34.2, "PW6B95-D3(BJ)": 25.5, "PBE0-D3(BJ)": 12.2, "r²SCAN-D4": 9.2}, {"member": "Ga(C2H5)3 + HI → Ga(C2H5)2I + C2H6", "ωB97M-V": 8.9, "PW6B95-D3(BJ)": 0.7, "PBE0-D3(BJ)": -9.8, "r²SCAN-D4": -13.7}, {"member": "Ga(C2H5)I2 + HI → GaI3 + C2H6", "ωB97M-V": 52.0, "PW6B95-D3(BJ)": 42.9, "PBE0-D3(BJ)": 29.9, "r²SCAN-D4": 29.0}, {"member": "Ru(C2H5)Cp(CO)2 + HI → RuCpI(CO)2 + C2H6 (Cp is cyclopentadienyl, C5H5)", "ωB97M-V": 60.5, "PW6B95-D3(BJ)": 59.0, "PBE0-D3(BJ)": 49.0, "r²SCAN-D4": 53.3}, {"member": "Zn(C2H5)2 + HI → Zn(C2H5)I + C2H6", "ωB97M-V": 21.7, "PW6B95-D3(BJ)": 12.5, "PBE0-D3(BJ)": 1.0, "r²SCAN-D4": -4.3}], "agreement": {"margin": 4.0, "all methods": {"on_each_member's_sign": {"agree": 3, "disagree": 3, "too_close_to_tell": 2}, "on_each_pair's_order": {"agree": 26, "disagree": 0, "too_close_to_tell": 2}}, "PW6B95-D3(BJ) against ωB97M-V": {"on_each_member's_sign": {"agree": 5, "disagree": 0, "too_close_to_tell": 3}, "on_each_pair's_order": {"agree": 26, "disagree": 0, "too_close_to_tell": 2}, "mean_difference": -8.4, "mean_absolute_difference_as_percent_of_the_mean_size": 31.7, "mean_absolute_difference_in_changes_between_members_as_percent_of_their_mean_size": 11.0}, "PBE0-D3(BJ) against ωB97M-V": {"on_each_member's_sign": {"agree": 3, "disagree": 2, "too_close_to_tell": 3}, "on_each_pair's_order": {"agree": 26, "disagree": 0, "too_close_to_tell": 2}, "mean_difference": -19.5, "mean_absolute_difference_as_percent_of_the_mean_size": 73.6, "mean_absolute_difference_in_changes_between_members_as_percent_of_their_mean_size": 14.5}, "r²SCAN-D4 against ωB97M-V": {"on_each_member's_sign": {"agree": 3, "disagree": 3, "too_close_to_tell": 2}, "on_each_pair's_order": {"agree": 26, "disagree": 0, "too_close_to_tell": 2}, "mean_difference": -20.9, "mean_absolute_difference_as_percent_of_the_mean_size": 78.8, "mean_absolute_difference_in_changes_between_members_as_percent_of_their_mean_size": 22.3}}}]}